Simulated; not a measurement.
{"material": "Pm-3m LaPb₃(110) on Pm-3m SrTiO₃(110)", "family": "metals on semiconductors and insulators", "design": {"substrate": "SrTiO3", "film": "LaPb3", "fit": 1}, "method": "One abrupt interface between two stoichiometric slabs in vacuum, at 0 K, with the film strained to the substrate. Indices are on the axes of each space group's standard setting. Each crystal was relaxed beforehand in r²SCAN+rVV10 in VASP. The learned potential PET-MAD ranked its faces and endings, and with D3 chose the arrangement, and but for magnetic metals and some other magnets set the film's thinning and inner displacements and each slab's far face, which DFT holds as they are. r²SCAN+rVV10 in our DFT code (PAW, 480 eV, dipole correction) relaxed up to 6 Å on each side of the interface, and the same atoms of each slab alone, for up to three pairs of endings. The values are those of the pair with the highest work of separation less the cost of its two cuts, which is the potential's less what the bare slabs gain in DFT. Band edges are those of the unstrained bulk crystals in HSE06, plus any spin–orbit shift from r²SCAN in VASP, lined up by the atoms' potentials in each slab's middle, and followed to the interface along any field there.", "check_against_measurements": {"summary": "The barriers were compared with published measurements on 249 pairs, whatever face was measured and with a pair's two barriers related by its measured gap, and were 0.45 eV off for electrons and 0.53 for holes (root mean square), with the largest misses on wide gaps. Their differences between two substrates under one metal beat predicting none, though for electrons only narrowly without the gaps of over 5 eV, but those between two metals on one substrate didn't: they were 0.44 eV off against 0.38, though 70% of those measured at 0.2 eV or more had the right sign. The works were compared with those of 62 pairs, mostly from liquid drops on ceramics or glass and then raised by 28% (the median by which the solid metals' calculated surface energies exceed their liquids' measured surface tensions), and were 0.76 J/m² too high on average, most of all on nitrides, SiC and diamond, and their differences were worse than predicting none (1.04 against 0.54 J/m²). The dipole is unchecked. Where two metals' barriers were calculated to differ by 0.65 eV or more, the measured difference was typically a third of that, so a ranking of metals is the calculation's, and may not hold in real contacts. The 25 electron barriers that were calculated at 0.6 eV or less, with 1.5 eV or more for holes, were 0.5 eV too low on average. About a fifth of the library was added after this comparison: most of its magnets, ordered alloys and semimetals, every crystal of over 24 atoms, and those with Pr, Nd or a noble gas. Eleven electron barriers with those metals, seven of them Cr's, were then 0.77 eV off, or 0.43 without Cr on BN, which was 2.2 eV too low. Three more were stopped unfinished.", "properties": {"electron barrier": {"bar": "missed, with an error in a change of substrate of 0.63 eV, against a bar of 0.40 and 1.31 for predicting no change", "least_change_taken_as_resolved": "0.65 eV"}, "hole barrier": {"bar": "missed, with an error in a change of substrate of 0.80 eV, against a bar of 0.40 and 1.71 for predicting no change", "least_change_taken_as_resolved": "0.8 eV"}}, "failed": {"a barrier's change between two metals on one substrate": "an error of 0.44 eV, against a bar of 0.40 and 0.38 for predicting no change", "work of separation": "an error in a change of 1.04 J/m², against a bar of 0.45 and 0.54 for predicting no change"}}, "known_limit": "Against measurements of liquid metals on crystals with a gap, this method's works of separation did worse than predicting no change. They are those of ideal, clean faces, and can be many times the measured ones, above all on diamond, SiC and nitrides.", "warnings": ["Nothing tests how far the two crystals would react in time, or whether this interface could be grown. Other faces, endings or oxygen contents can give very different values."], "caution": "Some of these results are doubtful; see the notes after them.", "substrate": {"formula": "SrTiO3", "space_group": "Pm-3m", "lattice_lengths_A": [3.902, 3.902, 3.902], "face": "(110)", "cells_in_the_ending": 1, "outer_planes_before_relaxing": "O, SrTiO at 1.4 Å, O₂ at 2.8 Å (the cut goes through a plane of O₂, and leaves it partly filled, with O)", "on_the_relaxed_bare_face": "each element's outermost atom lies at a depth of 0.0 Å for O, 1.0 Å for Ti and 1.0 Å for Sr", "hse06_gap_eV": 3.34, "r2scan_rvv10_gap_without_spin_orbit_coupling_eV": 2.27, "spin_orbit_coupling_included": true, "bare_ionisation_energy_eV": 7.16, "bare_electron_affinity_eV": 3.82}, "film": {"formula": "LaPb3", "space_group": "Pm-3m", "lattice_lengths_A": [4.921, 4.921, 4.921], "face": "(110)", "cells_in_the_ending": 1, "outer_planes_before_relaxing": "LaPb, Pb₂ at 1.7 Å", "on_the_relaxed_bare_face": "each element's outermost atom lies at a depth of 0.0 Å for Pb and 0.5 Å for La", "note": "The lattice lengths are the unstrained crystal's, and the bare levels the strained film's.", "bare_work_function_eV": 3.27}, "fit": "2 cells of LaPb₃(110) on 3 of SrTiO₃(110), with [1-10] along [1-11], in 64.6 Å² and 137 atoms; the film is strained by −2.9% and −2.9% in the plane and +3.8% along its normal", "values": {"electron_barrier_eV": 0.05, "hole_barrier_eV": 3.29, "work_of_separation_J_per_m2": 1.27, "shortest_distance_across_A": 2.32, "interface_dipole_eV": -0.6}, "standard_errors": {"electron_barrier_eV": 0.2, "hole_barrier_eV": 0.2, "interface_dipole_eV": 0.2}, "definitions": {"electron_barrier_eV": "The substrate's conduction edge less the Fermi level.", "hole_barrier_eV": "The Fermi level less the substrate's valence edge.", "work_of_separation_J_per_m2": "The energy to part the interface into two relaxed slabs, with the film still strained.", "shortest_distance_across_A": "The shortest distance between an atom of the substrate and one of the film.", "interface_dipole_eV": "How far joining raises the film's levels against the substrate's, from where a common vacuum level puts them.", "standard_errors": "Rough allowances for tied endings, a field in a slab, charge in r²SCAN's bands or a semimetal's gap on the k-mesh. They aren't statistical, and leave out the method's own error."}, "search": ["the learned potential PET-MAD, with D3's dispersion, relaxed 32 placings of 3 pairs of endings, and has a work of separation of 1.39 J/m² for this one", "SrTiO₃ ends, before relaxing and in one cell of its face, in O, SrTiO at 1.4 Å, O₂ at 2.8 Å (the cut goes through a plane of O₂, and leaves it partly filled, with O)", "LaPb₃ ends, before relaxing and in one cell of its face, in LaPb, Pb₂ at 1.7 Å"], "other_endings": ["in the same DFT with LaPb₃ ending in Pb, LaPb at 1.7 Å (the cut goes through a plane of Pb₂, and leaves it partly filled, with Pb), which ranks 0.30 J/m² behind: electron barrier 0.08 eV, hole barrier 3.26 eV, dipole +0.03 eV and work of separation 0.95 J/m², with a bare work function of 3.93 eV for LaPb₃ and La–O nearest across (its joined cell's furthest atom, of Pb, moved 1.98 Å; less sure, for charge in r²SCAN's own bands and a rearranged joined cell)", "in the same DFT with LaPb₃ ending in Pb₂, LaPb at 1.7 Å, which ranks 0.73 J/m² behind: electron barrier 0.20 eV, hole barrier 3.13 eV, dipole +0.00 eV and work of separation 0.54 J/m², with a bare work function of 4.03 eV for LaPb₃ and Pb–O nearest across (its joined cell's furthest atom, of O, moved 0.37 Å; less sure, for charge in r²SCAN's own bands)"], "bonding": "shortest distance across 2.32 Å (La–O, the film's atom first); contacts within 1.17 times their covalent radii and 0.7 Å of both atoms' shortest: La–O 9.3 per nm² at 2.32–2.53 Å, Pb–Ti 1.5 per nm² at 3.34 Å, Pb–Sr 1.5 per nm² at 3.44 Å", "structure": {"cell_A": [[3.902, 5.518, 0.0], [-7.804, 5.518, 0.0], [0.0, 0.0, 48.0]], "symbols": "O Sr Ti O O O Sr Ti O O O Sr Ti O O O Sr Ti O O O Sr Ti O O O Sr Ti O O O Sr Ti O O O Sr Ti O O O Sr Ti O O O Sr Ti O O O Sr Ti O O O Sr Ti O O O Sr Ti O O O Sr Ti O O O Sr Ti O O O Sr Ti O O O Sr Ti O O O Sr Ti O O O Sr Ti O O O Sr Ti O O O Sr Ti O O Pb Pb La Pb Pb Pb La Pb Pb Pb La Pb Pb Pb La Pb Pb Pb La Pb Pb Pb La Pb Pb Pb La Pb Pb Pb La Pb", "substrate_atoms": 105, "positions_from_the_learned_potential_A": [[-5.85, 4.44, 7.39], [-3.9, 5.59, 8.47], [-1.95, 8.55, 8.42], [-3.9, 8.12, 8.3], [-1.95, 6.72, 9.71], [-1.95, 9.48, 9.97], [-3.9, 8.31, 11.24], [-1.95, 5.58, 11.2], [-3.9, 5.5, 11.21], [-5.85, 4.14, 12.59], [-1.95, 6.9, 12.59], [-3.9, 5.52, 13.97], [-1.95, 8.28, 13.97], [-3.9, 8.28, 13.97], [-1.95, 6.9, 15.35], [-5.85, 4.14, 15.35], [-3.9, 8.28, 16.73], [-1.95, 5.52, 16.73], [-3.9, 5.52, 16.73], [-5.85, 4.14, 18.11], [-1.95, 6.9, 18.11], [-3.9, 5.52, 19.49], [-1.95, 8.28, 19.49], [-3.9, 8.28, 19.49], [-1.93, 6.93, 20.97], [-5.85, 4.15, 20.91], [-3.9, 8.28, 22.17], [-1.96, 5.52, 22.24], [-3.9, 5.51, 22.27], [-1.9, 9.51, 23.68], [-1.99, 6.7, 23.86], [-3.94, 5.52, 24.99], [-1.95, 8.26, 25.0], [-3.86, 8.13, 25.3], [-1.83, 9.46, 26.5], [1.95, 4.44, 7.39], [0.0, 0.07, 8.47], [1.95, 3.03, 8.42], [0.0, 2.6, 8.3], [-5.85, 6.72, 9.71], [1.95, 3.96, 9.97], [0.0, 2.79, 11.24], [-5.85, 5.58, 11.2], [-3.9, 11.02, 11.21], [1.95, 4.14, 12.59], [-5.85, 6.9, 12.59], [0.0, 0.0, 13.97], [1.95, 2.76, 13.97], [0.0, 2.76, 13.97], [-5.85, 6.9, 15.35], [1.95, 4.14, 15.35], [0.0, 2.76, 16.73], [-5.85, 5.52, 16.73], [0.0, 0.0, 16.73], [1.95, 4.14, 18.11], [-5.85, 6.9, 18.11], [0.0, 0.0, 19.49], [1.95, 2.76, 19.49], [0.0, 2.76, 19.49], [-5.84, 6.94, 20.96], [1.95, 4.18, 20.86], [0.02, 2.78, 22.18], [-5.83, 5.55, 22.23], [-7.79, 5.54, 22.29], [2.05, 3.95, 23.51], [-5.78, 6.75, 23.84], [0.02, 0.07, 24.77], [1.96, 2.87, 25.01], [-0.01, 2.73, 24.95], [2.14, 4.38, 26.14], [-1.95, 4.44, 7.39], [0.0, 5.59, 8.47], [-1.95, 3.03, 8.42], [0.0, 8.12, 8.3], [1.95, 6.72, 9.71], [-1.95, 3.96, 9.97], [-3.9, 2.79, 11.24], [1.95, 5.58, 11.2], [0.0, 5.5, 11.21], [-1.95, 4.14, 12.59], [-1.95, 1.38, 12.59], [0.0, 5.52, 13.97], [-1.95, 2.76, 13.97], [-3.9, 2.76, 13.97], [-1.95, 1.38, 15.35], [-1.95, 4.14, 15.35], [-3.9, 2.76, 16.73], [1.95, 5.52, 16.73], [0.0, 5.52, 16.73], [-1.95, 4.14, 18.11], [-1.95, 1.38, 18.11], [0.0, 5.52, 19.49], [-1.95, 2.76, 19.49], [-3.9, 2.76, 19.49], [-1.98, 1.42, 20.98], [-1.95, 4.16, 20.88], [-0.01, 8.27, 22.15], [1.93, 5.51, 22.25], [-0.02, 5.44, 22.36], [-2.11, 3.97, 23.58], [1.91, 6.68, 23.86], [0.0, 5.4, 25.1], [-1.94, 2.8, 24.92], [-0.03, 7.87, 25.34], [-2.16, 3.94, 26.34], [-1.08, 2.3, 40.61], [0.96, 5.17, 40.59], [-5.92, 7.87, 38.67], [-3.96, 10.63, 39.07], [0.93, 5.14, 37.05], [-1.05, 2.34, 37.05], [-3.97, 10.63, 35.26], [-5.92, 7.87, 35.26], [-1.04, 2.35, 33.45], [0.91, 5.11, 33.45], [1.76, 2.5, 31.52], [3.68, 5.29, 31.51], [0.76, 5.13, 29.34], [-1.01, 2.23, 29.47], [-3.97, 9.38, 27.66], [-6.3, 6.96, 27.9], [-4.98, 5.06, 40.61], [-2.95, 7.93, 40.59], [-2.02, 5.11, 38.67], [-0.06, 7.87, 39.07], [-2.97, 7.89, 37.05], [-4.95, 5.1, 37.05], [-0.06, 7.87, 35.26], [-2.02, 5.11, 35.26], [-4.94, 5.11, 33.45], [-2.99, 7.87, 33.45], [-1.98, 4.98, 31.64], [0.09, 7.67, 31.54], [-2.87, 7.98, 30.36], [-4.95, 5.21, 30.02], [-3.87, 3.02, 27.72], [-2.12, 5.94, 28.17]], "relaxed_positions_A": [[-5.85, 4.44, 7.39], [-3.9, 5.59, 8.47], [-1.95, 8.55, 8.42], [-3.9, 8.12, 8.3], [-1.95, 6.72, 9.71], [-1.95, 9.48, 9.97], [-3.9, 8.31, 11.24], [-1.95, 5.58, 11.2], [-3.9, 5.5, 11.21], [-5.85, 4.14, 12.59], [-1.95, 6.9, 12.59], [-3.9, 5.52, 13.97], [-1.95, 8.28, 13.97], [-3.9, 8.28, 13.97], [-1.95, 6.9, 15.35], [-5.85, 4.14, 15.35], [-3.9, 8.28, 16.73], [-1.95, 5.52, 16.73], [-3.9, 5.52, 16.73], [-5.85, 4.14, 18.11], [-1.95, 6.9, 18.11], [-3.9, 5.52, 19.49], [-1.95, 8.28, 19.49], [-3.9, 8.28, 19.49], [-1.94, 6.93, 20.99], [-5.86, 4.15, 20.91], [-3.9, 8.27, 22.16], [-1.96, 5.5, 22.24], [-3.91, 5.52, 22.28], [-1.91, 9.45, 23.7], [-1.98, 6.63, 23.91], [-3.93, 5.48, 24.98], [-1.94, 8.22, 25.03], [-3.88, 8.06, 25.31], [-1.88, 9.36, 26.55], [1.95, 4.44, 7.39], [0.0, 0.07, 8.47], [1.95, 3.03, 8.42], [0.0, 2.6, 8.3], [-5.85, 6.72, 9.71], [1.95, 3.96, 9.97], [0.0, 2.79, 11.24], [-5.85, 5.58, 11.2], [-3.9, 11.02, 11.21], [1.95, 4.14, 12.59], [-5.85, 6.9, 12.59], [0.0, 0.0, 13.97], [1.95, 2.76, 13.97], [0.0, 2.76, 13.97], [-5.85, 6.9, 15.35], [1.95, 4.14, 15.35], [0.0, 2.76, 16.73], [-5.85, 5.52, 16.73], [0.0, 0.0, 16.73], [1.95, 4.14, 18.11], [-5.85, 6.9, 18.11], [0.0, 0.0, 19.49], [1.95, 2.76, 19.49], [0.0, 2.76, 19.49], [-5.85, 6.94, 20.98], [1.95, 4.18, 20.85], [0.0, 2.77, 22.16], [-5.84, 5.54, 22.23], [-7.8, 5.53, 22.31], [2.05, 3.89, 23.5], [-5.8, 6.68, 23.87], [-0.0, -0.01, 24.8], [1.92, 2.81, 24.98], [-0.04, 2.69, 24.91], [2.09, 4.27, 26.14], [-1.95, 4.44, 7.39], [0.0, 5.59, 8.47], [-1.95, 3.03, 8.42], [0.0, 8.12, 8.3], [1.95, 6.72, 9.71], [-1.95, 3.96, 9.97], [-3.9, 2.79, 11.24], [1.95, 5.58, 11.2], [0.0, 5.5, 11.21], [-1.95, 4.14, 12.59], [-1.95, 1.38, 12.59], [0.0, 5.52, 13.97], [-1.95, 2.76, 13.97], [-3.9, 2.76, 13.97], [-1.95, 1.38, 15.35], [-1.95, 4.14, 15.35], [-3.9, 2.76, 16.73], [1.95, 5.52, 16.73], [0.0, 5.52, 16.73], [-1.95, 4.14, 18.11], [-1.95, 1.38, 18.11], [0.0, 5.52, 19.49], [-1.95, 2.76, 19.49], [-3.9, 2.76, 19.49], [-1.98, 1.42, 21.0], [-1.96, 4.17, 20.87], [-0.03, 8.25, 22.13], [1.92, 5.49, 22.25], [-0.02, 5.43, 22.36], [-2.14, 3.9, 23.55], [1.88, 6.61, 23.92], [-0.03, 5.35, 25.12], [-1.96, 2.75, 24.91], [-0.04, 7.84, 25.38], [-2.18, 3.94, 26.29], [-0.88, 2.59, 40.71], [1.16, 5.46, 40.69], [-5.72, 8.16, 38.77], [-3.76, 10.92, 39.17], [1.13, 5.43, 37.15], [-0.85, 2.63, 37.15], [-3.76, 10.92, 35.36], [-5.72, 8.16, 35.36], [-0.84, 2.64, 33.55], [1.11, 5.4, 33.55], [2.05, 2.7, 31.77], [3.86, 5.56, 31.54], [1.14, 5.56, 29.6], [-0.75, 2.86, 29.67], [-4.08, 9.07, 27.63], [-6.7, 6.76, 27.81], [-4.78, 5.35, 40.71], [-2.74, 8.22, 40.69], [-1.82, 5.4, 38.77], [0.14, 8.16, 39.17], [-2.77, 8.19, 37.15], [-4.75, 5.39, 37.15], [0.14, 8.16, 35.36], [-1.81, 5.4, 35.36], [-4.74, 5.4, 33.55], [-2.79, 8.16, 33.55], [-1.8, 5.35, 31.82], [0.34, 8.03, 31.61], [-2.53, 8.29, 30.36], [-4.78, 5.61, 29.88], [-3.82, 3.08, 27.77], [-1.92, 5.92, 28.35]], "largest_force_eV_per_A": 0.062}, "notes_on_the_results": {"warnings": ["SrTiO₃'s bare levels, and so the dipole, are those of its partly filled plane, and may be far from a real surface's. So may the line-up, where the crystals hardly bond.", "The Fermi level has reached r²SCAN's own conduction band, whose carriers hold it back, so the barriers are less sure. The edges are read just behind the relaxed atoms.", "The joined cell has rearranged, moving an atom of La in LaPb₃ by 1.9 Å, and another search could end elsewhere."]}, "run_times": ["structure search with the learned potential PET-MAD and D3 (137 atoms): 532 s on 16 vCPUs (AMD EPYC).", "r²SCAN+rVV10 potentials and edges of a bulk crystal in our DFT code (5 atoms): 4 s on 16 vCPUs (AMD EPYC).", "HSE06 band edges of a bulk crystal in our DFT code (5 atoms): 5 s on 16 vCPUs (Intel Xeon).", "r²SCAN+rVV10 relaxation of a slab in our DFT code, 7 runs (32 to 137 atoms): 36 to 1,031 s each on 16 vCPUs (AMD EPYC).", "r²SCAN+rVV10 single point of a slab in our DFT code, 3 runs (137 atoms): 209 to 289 s each on 60 vCPUs (Intel Xeon).", "r²SCAN+rVV10 single point of a slab in our DFT code, 4 runs (32 to 105 atoms): 29 to 142 s each on 16 vCPUs (AMD EPYC)."]}